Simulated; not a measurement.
{"subject": "Segregation of V to the Σ3 (112)[1-10] symmetric tilt boundary of Mo (bcc)", "series": ["Guests at the Σ3 (112)[1-10] symmetric tilt boundary of Mo (bcc), in which the guest changes", "V at the grain boundaries of Mo (bcc), in which the boundary changes", "V at the Σ3 (112)[1-10] symmetric tilt boundary of bcc metals, in which the host changes"], "method": "Plane-wave PAW r²SCAN, at a cutoff of 450 eV, with no spin–orbit coupling, zero-point energy or entropy. The periodic cell has 120 sites and one guest for every 0.73 nm² of the boundary, 8.9 Å from its images. Its size is fixed, and its second boundary, whose atoms are held, is 12.9 Å away. The learned potential PET-MAD proposed forms at the boundary from 18 starts. r²SCAN relaxed 4 of those forms, mostly the likeliest to be lowest. The perfect crystal, in a cell of 128 sites, was searched likewise. The starts had the guest both on sites and in holes, and an atom that it replaces goes to the perfect crystal. One of the forms at the boundary came instead from our search for this guest's hops. A guest beside a vacancy wasn't tried, and a large one may lie lower there. Relaxations ran to 0.015 eV/Å, looser than the program's default, on 6 k-points with a Gaussian smearing of 0.25 eV. Each energy is a single point on 30 k-points, at a smearing of 0.15 eV, with a search for lower electronic states, extrapolated to no smearing. In those the program solves a few k-points and interpolates to the rest, which isn't its default, and the search's trials take a coarser mesh. The other cells' meshes are about as dense. The other methods are such single points on r²SCAN's lowest structures, scaled to their own volume of Mo: PBEsol (360 eV, lengths × 0.9932) and RPBE (360 eV, lengths × 1.008). Neighbours are an element's atoms up to 1.25 times as far as its nearest. A segregation energy is a form's energy less that of the guest's lowest form in the perfect crystal, so a negative one means that the boundary binds it. Whether the guest would dissolve or precipitate isn't tested.", "known_errors": "In our tests on 14 cases in metals, twice the area moved the lowest segregation energy by 0.04 eV on average (6% of the mean size, and at most 0.20 eV), and the change in the work of separation by 0.05 eV on average (5% of the mean size, and at most 0.39 eV). Harder searches on other potentials found a form over 0.05 eV lower, in the bulk or at the boundary, in none of 40 random cases, and on the faces in 1 of 40.", "lab_check": "This sort missed its lab check, of segregation energies in metals. Differences between guests' enthalpies in one metal were off by 0.43 eV, or 139% of their measured size. The median of three of our higher-energy boundaries stood for a polycrystal. Ours is the lowest site's energy at 0 K, while a measurement is made hot, and averages over many sites.", "clean_boundary": {"method": "r²SCAN", "crystal": "bcc", "sigma": 3, "disorientation_deg": 60.0, "energy_J_m2": 0.627, "excess_volume_A": 0.07, "work_of_separation_J_m2": 5.64, "roomiest_hole_radius_A": 1.95, "roomiest_hole_radius_in_the_bulk_A": 1.76, "repeat_in_coincidence_cells": 1, "found_by": "A search of 3,682 trials on interatomic potentials, ranked by the learned PET-MAD, varied the grains' slide, the boundary's number of atoms and its repeat, at the crystal's composition. r²SCAN relaxed the lowest candidates, and this is the lowest of those that ended soundly, or the simplest that ties with it."}, "in_the_perfect_crystal": [{"form": "in place of Mo", "r²SCAN": {"site_without_the_guest": {"neighbours": "14 Mo at a mean 2.91 Å", "Voronoi_volume_A3": 15.6}, "guest_to_neighbours_A": {"Mo": [2.71, 2.71, 2.71, 2.71, 2.71, 2.71, 2.71, 2.71, 3.14, 3.14, 3.14, 3.14, 3.14, 3.14]}, "guest_Voronoi_volume_A3": 15.4, "largest_move_of_the_host_A": 0.02, "guest_Bader_charge_e": 0.74}}], "at_the_boundary": [{"form": "in place of Mo, 3.9 Å from the plane", "such_places_per_nm2": 16.45, "r²SCAN": {"site_without_the_guest": {"neighbours": "14 Mo at a mean 2.90 Å", "Voronoi_volume_A3": 15.6}, "guest_to_neighbours_A": {"Mo": [2.67, 2.71, 2.71, 2.71, 2.71, 2.72, 2.72, 2.72, 3.1, 3.13, 3.13, 3.13, 3.13, 3.14]}, "guest_Voronoi_volume_A3": 15.3, "largest_move_of_the_host_A": 0.03, "guest_Bader_charge_e": 0.75, "segregation_energy_eV": 0.05}}, {"form": "in place of Mo, 2.6 Å from the plane (the tightest site)", "such_places_per_nm2": 16.45, "r²SCAN": {"site_without_the_guest": {"neighbours": "14 Mo at a mean 2.91 Å", "Voronoi_volume_A3": 15.6}, "guest_to_neighbours_A": {"Mo": [2.69, 2.69, 2.7, 2.71, 2.72, 2.72, 2.72, 2.76, 3.12, 3.12, 3.13, 3.13, 3.14, 3.17]}, "guest_Voronoi_volume_A3": 15.4, "largest_move_of_the_host_A": 0.03, "guest_Bader_charge_e": 0.74, "segregation_energy_eV": 0.11}}, {"form": "in place of Mo, 1.4 Å from the plane", "such_places_per_nm2": 16.45, "r²SCAN": {"site_without_the_guest": {"neighbours": "13 Mo at a mean 2.89 Å", "Voronoi_volume_A3": 15.9}, "guest_to_neighbours_A": {"Mo": [2.65, 2.67, 2.68, 2.7, 2.71, 2.71, 2.77, 2.78, 3.08, 3.12, 3.12, 3.16, 3.17]}, "guest_Voronoi_volume_A3": 15.5, "largest_move_of_the_host_A": 0.05, "guest_Bader_charge_e": 0.7, "segregation_energy_eV": 0.15}}, {"form": "in place of Mo, on the plane (the roomiest site)", "such_places_per_nm2": 8.22, "r²SCAN": {"site_without_the_guest": {"neighbours": "14 Mo at a mean 2.94 Å", "Voronoi_volume_A3": 16.2}, "guest_to_neighbours_A": {"Mo": [2.69, 2.72, 2.75, 2.75, 2.75, 2.75, 2.75, 2.75, 3.16, 3.16, 3.17, 3.17, 3.17, 3.17]}, "guest_Voronoi_volume_A3": 15.9, "largest_move_of_the_host_A": 0.03, "guest_Bader_charge_e": 0.73, "segregation_energy_eV": 0.16}}], "lowest_form": {"segregation_energy_eV": {"r²SCAN": 0.05, "PBEsol": 0.05, "RPBE": 0.05}, "agreement": "In r²SCAN, PBEsol and RPBE the value is within 0.05 eV of zero."}, "cohesion": {"method": "The cell is parted at the weakest cut that was found for the clean boundary (others may be as weak) by 13 Å of vacuum, with a dipole correction, and relaxed. The change in the work of separation is the guest's energy on the faces less that in its lowest form at the boundary (Rice and Wang's measure), so a positive one strengthens it and a negative one embrittles it. This is ideal brittle parting, with no plasticity, and it matters only as far as the guest gathers there. r²SCAN relaxed 3 of the potential's forms on the faces.", "lab_check": "This sort passed its lab check, of the sign of a guest's effect on cohesion in metals. Most of those measurements are loose, and the size of the change is unchecked.", "with_the_guest_in_its_lowest_form_on_or_just_under_either_face": {"form": "in place of Mo, 2.4 Å beneath the outermost plane of a face", "r²SCAN": {"site_without_the_guest": {"neighbours": "11 Mo at a mean 2.81 Å", "Voronoi_volume_A3": 15.3}, "guest_to_neighbours_A": {"Mo": [2.45, 2.7, 2.71, 2.71, 2.72, 2.73, 2.74, 2.76, 3.01]}, "guest_Voronoi_volume_A3": 15.0, "largest_move_of_the_host_A": 0.06, "guest_Bader_charge_e": 0.79, "change_in_work_function_eV": 0.01, "segregation_energy_eV": -0.06}, "change_in_work_of_separation_eV_per_guest": {"r²SCAN": -0.12, "PBEsol": -0.11, "RPBE": -0.11}, "at_this_coverage": {"r²SCAN": {"J_m2": -0.03, "percent_of_the_clean_work": -0.5}}, "agreement": "The methods agree on the sign. In r²SCAN, PBEsol and RPBE it lowers the work of separation of the boundary. They span 0.01 eV, or 8% of the largest."}, "with_the_guest_left_where_that_cut_finds_it": "the same form"}, "structure": {"about": "The lowest form at the boundary, relaxed in r²SCAN, in Å, from the guest outwards. The boundary is normal to z.", "cell": [[8.912, 0.0, 0.0], [4.456, 8.186, 0.0], [0.0, 0.0, 25.87]], "atoms": "V 0.00 0.00 0.00; Mo 0.00 0.89 2.51; Mo 0.00 -0.91 -2.55; Mo -2.22 0.90 -1.27; Mo 2.22 0.90 -1.27; Mo 0.00 2.71 0.00; Mo 0.00 -2.72 0.00; Mo 2.22 -0.92 1.27; Mo -2.22 -0.92 1.27; Mo 0.00 -1.81 2.52; Mo 2.22 1.80 1.28; Mo -2.22 1.80 1.28; Mo 0.00 1.81 -2.56; Mo -2.22 -1.81 -1.27; Mo 2.22 -1.81 -1.27; Mo 0.00 3.63 2.53; Mo -2.23 3.64 -1.28; Mo -2.23 -0.01 -3.85; Mo 2.23 3.64 -1.28; Mo 2.23 -0.01 -3.85; Mo 4.46 0.00 0.00; Mo 0.00 -3.64 -2.57; Mo 2.23 -3.65 1.28; Mo -2.23 -3.65 1.28; Mo 2.22 -0.02 3.89; Mo -2.23 -0.02 3.89; Mo 4.45 0.91 2.53; Mo 0.00 0.90 -5.14; Mo -2.23 2.72 -3.86; Mo 2.23 2.72 -3.86; Mo -4.45 -0.92 -2.57; Mo -2.23 -2.74 -3.86; Mo -4.46 -2.73 0.00; Mo 2.23 -2.74 -3.86; Mo 4.46 2.73 0.00; Mo 2.22 2.71 3.89; Mo -2.23 2.71 3.89; Mo 2.22 -2.75 3.89; Mo -2.23 -2.75 3.89; Mo 0.00 0.91 5.24; Mo -4.46 -1.82 2.53; Mo 0.00 -1.83 -5.13; Mo 4.46 1.81 -2.56; Mo 0.00 -1.83 5.25; Mo 4.45 3.63 2.53; Mo 0.00 3.63 -5.14; Mo -4.45 -3.64 -2.57; Mo 0.00 3.63 5.25; Mo -2.22 -0.91 -6.42; Mo 2.23 -0.91 -6.42; Mo 4.46 0.90 -5.14; Mo 2.22 -0.92 6.50; Mo -2.23 -0.92 6.50; Mo 4.45 0.90 5.25; Mo -2.22 1.82 -6.42; Mo 2.23 1.82 -6.42; Mo -4.45 -1.83 -5.14; Mo 2.22 1.80 6.50; Mo -2.23 1.80 6.50; Mo -4.46 -1.82 5.25; Mo 0.01 -0.01 -7.68; Mo -2.22 -3.63 -6.42; Mo 4.46 3.63 -5.14; Mo 2.23 -3.63 -6.42; Mo 4.45 3.63 5.25; Mo 2.23 -3.65 6.50; Mo -2.23 -3.65 6.50; Mo 0.00 0.00 7.79; Mo 0.01 2.72 -7.68; Mo 0.01 -2.74 -7.68; Mo 0.00 2.73 7.79; Mo 0.00 -2.73 7.79; Mo -4.45 -0.01 -7.68; Mo 4.46 0.00 7.79; Mo -4.45 -2.74 -7.68; Mo 4.46 2.72 -7.68; Mo -2.22 0.92 -9.04; Mo 2.23 0.92 -9.04; Mo 4.46 2.73 7.79; Mo -4.46 -2.73 7.79; Mo -2.23 0.91 9.07; Mo 2.23 0.90 9.07; Mo -2.22 -1.81 -9.04; Mo 2.23 -1.81 -9.04; Mo -2.23 -1.82 9.07; Mo 2.23 -1.82 9.07; Mo -2.22 3.65 -9.04; Mo 2.23 3.65 -9.04; Mo -2.23 3.63 9.07; Mo 2.23 3.63 9.07; Mo 0.01 -0.01 -10.39; Mo 0.00 -0.92 10.36; Mo 0.00 1.81 10.36; Mo 0.01 2.72 -10.39; Mo 0.01 -2.74 -10.39; Mo 0.00 -3.65 10.36; Mo -4.45 -0.01 -10.39; Mo -4.45 -0.92 10.36; Mo 4.46 1.81 10.36; Mo -4.45 -2.74 -10.39; Mo 4.46 2.72 -10.39; Mo -4.45 -3.64 10.36; Mo -2.23 -0.01 11.65; Mo 2.23 -0.01 11.65; Mo -2.22 -0.91 -11.65; Mo 2.23 -0.91 -11.65; Mo -2.22 1.82 -11.65; Mo 2.23 1.82 -11.65; Mo -2.23 2.72 11.65; Mo 2.23 2.72 11.65; Mo -2.23 -2.74 11.65; Mo 2.23 -2.74 11.65; Mo -2.22 -3.64 -11.65; Mo 2.23 -3.64 -11.65; Mo 0.00 0.90 12.93; Mo 0.00 -1.83 12.93; Mo 0.00 3.62 12.93; Mo 4.46 0.90 12.93; Mo -4.45 -1.83 12.93; Mo 4.46 3.62 12.93"}, "run_times": ["relaxations with the learned potential PET-MAD, which propose the guest's sites, 3 runs (120 to 128 atoms): 73 to 88 s each on 16 vCPUs (AMD EPYC).", "r²SCAN relaxation, 4 runs (120 to 128 atoms): 177 to 511 s each on 8 vCPUs (AMD EPYC, AMD EPYC 9755).", "r²SCAN relaxation, 6 runs (120 to 129 atoms): 177 to 1,002 s each on 16 vCPUs (AMD EPYC, AMD EPYC 9755, Intel Xeon).", "r²SCAN single point, with a search for lower electronic states, in the DFT code, 3 runs (120 to 128 atoms): 340 to 729 s each on 16 vCPUs (AMD EPYC, AMD EPYC 9755).", "PBEsol stresses of the perfect crystal, for its lattice, in the DFT code (1 atoms): 5 s on 16 vCPUs (AMD EPYC).", "PBEsol single point, with a search for lower electronic states, in the DFT code (128 atoms): 242 s on 16 vCPUs (Intel Xeon).", "PBEsol single point, with a search for lower electronic states, in the DFT code, 3 runs (120 to 128 atoms): 25 to 32 s each on one H200.", "RPBE stresses of the perfect crystal, for its lattice, in the DFT code (1 atoms): 4 s on 16 vCPUs (AMD EPYC).", "RPBE single point, with a search for lower electronic states, in the DFT code (128 atoms): 382 s on 16 vCPUs (Intel Xeon).", "RPBE single point, with a search for lower electronic states, in the DFT code, 2 runs (120 to 128 atoms): 15 to 27 s each on one H200.", "r²SCAN relaxation, 5 runs (120 atoms): 16 to 28 s each on one H100.", "r²SCAN single point, with a search for lower electronic states, in the DFT code, 6 runs (120 atoms): 32 to 58 s each on one H100.", "PBEsol single point, with a search for lower electronic states, in the DFT code, 2 runs (120 atoms): 25 to 36 s each on one H100.", "RPBE single point, with a search for lower electronic states, in the DFT code, 3 runs (120 atoms): 25 to 34 s each on one H100.", "r²SCAN relaxation, in which at least one calculation stopped for want of memory, 2 runs: 344 to 994 s each on 8 vCPUs (AMD EPYC, AMD EPYC 9755).", "r²SCAN single point, with a search for lower electronic states, in the DFT code (120 atoms): 69 s on one H200."]}